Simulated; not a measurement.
{"series": "Adsorption of NF3 on hydroxylated (0001) faces of semiconductors", "what_changes": "the compound", "about": "These values are gathered from the members' own records, and the series may have further members that aren't given here. A pair of members is compared in the methods that have both. The methods disagree on it if two put it in opposite orders, each by more than any stated margin, and it's otherwise too close to tell if one is within that margin. Signs are counted likewise. A percentage is null where the mean size is within the margin. Agreement between methods doesn't show that they're right.", "quantities": [{"quantity": "adsorption energy, in eV", "methods_and_checks": ["Plane-wave PAW DFT, with one adsorbate in a periodic slab's cell. A learned potential proposed the poses, r²SCAN+rVV10 relaxed the best, and the other functionals took its lowest structure, which they relaxed again on metals and left as it was elsewhere, so another form may be lower in them. Each value is for the lowest structure found in which the adsorbate stays whole, counted from the clean slab and the free adsorbate, and is negative for binding. A member that reacted in every start, or in effect in its lowest structure, is missing. Reactions weren't searched for and no barrier was calculated, so a member with no remark on a lower product may be only metastable too. Members can also differ in their cell, as each one's coverage shows, and unlike surfaces in their slab's thickness and in how fully they're ended."], "members": [{"member": "4H-SiC(0001), with one OH on each top Si atom", "note": "1.0 per nm²; hydrogen-bonded; its class is unchecked against measurements", "r²SCAN+rVV10": -0.22, "rev-vdW-DF2": -0.16, "RPBE-D3": -0.11, "HSE06-D3": -0.14, "ωB97M-V": -0.21}, {"member": "GaN(0001), with OH on three in four of the top Ga atoms and H₂O on the rest", "note": "1.0 per nm²; hydrogen-bonded; counted from a metastable form of the clean slab; the search also met a lower product of a reaction, at -4.21 eV in r²SCAN+rVV10; its class is unchecked against measurements", "r²SCAN+rVV10": -0.23, "rev-vdW-DF2": -0.16, "RPBE-D3": -0.11, "HSE06-D3": -0.16, "ωB97M-V": -0.21}, {"member": "hydroxylated wurtzite ZnO(0001), with 5.6 bridging OH per nm²", "note": "0.9 per nm²; no bond to the surface; the search also met a lower product of a reaction, at -6.09 eV in r²SCAN+rVV10; its class is unchecked against measurements", "r²SCAN+rVV10": -0.33, "rev-vdW-DF2": -0.18, "RPBE-D3": -0.15, "HSE06-D3": -0.18, "ωB97M-V": -0.28}], "agreement": {"margin": 0.05, "all methods": {"on_each_member's_sign": {"agree": 3, "disagree": 0}, "on_each_pair's_order": {"agree": 0, "disagree": 0, "too_close_to_tell": 3}}, "rev-vdW-DF2 against r²SCAN+rVV10": {"on_each_member's_sign": {"agree": 3, "disagree": 0}, "on_each_pair's_order": {"agree": 0, "disagree": 0, "too_close_to_tell": 3}, "mean_difference": 0.0933, "mean_absolute_difference_as_percent_of_the_mean_size": 35.9, "mean_absolute_difference_in_changes_between_members_as_percent_of_their_mean_size": 81.8}, "RPBE-D3 against r²SCAN+rVV10": {"on_each_member's_sign": {"agree": 3, "disagree": 0}, "on_each_pair's_order": {"agree": 0, "disagree": 0, "too_close_to_tell": 3}, "mean_difference": 0.137, "mean_absolute_difference_as_percent_of_the_mean_size": 52.6, "mean_absolute_difference_in_changes_between_members_as_percent_of_their_mean_size": 63.6}, "HSE06-D3 against r²SCAN+rVV10": {"on_each_member's_sign": {"agree": 3, "disagree": 0}, "on_each_pair's_order": {"agree": 0, "disagree": 0, "too_close_to_tell": 3}, "mean_difference": 0.1, "mean_absolute_difference_as_percent_of_the_mean_size": 38.5, "mean_absolute_difference_in_changes_between_members_as_percent_of_their_mean_size": 72.7}, "ωB97M-V against r²SCAN+rVV10": {"on_each_member's_sign": {"agree": 3, "disagree": 0}, "on_each_pair's_order": {"agree": 2, "disagree": 0, "too_close_to_tell": 1}, "mean_difference": 0.0267, "mean_absolute_difference_as_percent_of_the_mean_size": 10.3, "mean_absolute_difference_in_changes_between_members_as_percent_of_their_mean_size": 36.4}}}]}